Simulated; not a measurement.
{"series": "Thermal ALD from Rh(CH2CHCH2)(CO)2 and H2", "what_changes": "the film or its face", "about": "These values are gathered from the members' own records, and the series may have further members that aren't given here. A pair of members is compared in the methods that have both. The methods disagree on it if two put it in opposite orders, each by more than any stated margin, and it's otherwise too close to tell if one is within that margin. Signs are counted likewise. A percentage is null where the mean size is within the margin. Agreement between methods doesn't show that they're right.", "quantities": [{"quantity": "the lowest temperature at which the film grows, limited or not, in K", "methods_and_checks": ["Our own mean-field simulations of thermal ALD on one face of the film, every 25 °C from 50 to 650 °C, with rate constants from plane-wave DFT: rev-vdW-DF2's structures and vibrations, and each functional's single points. Doses are 10 Pa of the precursor for 2 s and 100 Pa of each co-reactant for 10 s. optB88-vdW is close kin to rev-vdW-DF2, and RPBE has no dispersion, which can give a molecule a false barrier to landing. The model has only the film's own surface and buries free carbon only where a quantity says so, so it can miss the decomposition that ends a real window. It assumes that by-products never return, so that an uphill cycle can run, that a dose of Si or B limits itself, and that just one layer of a compound film can react in a cycle, and mixes freely. It also assumes that H and a co-reactant's own species don't crowd the precursor's, though in DFT's layers they do. Many windows rest on that, so a note gives rev-vdW-DF2's value with shared crowding where it differs. Each cycle has its own list of steps, whose choice can change a carbon-bearing precursor's growth hundreds of times, and decide whether there is any. A full layer can jam, since a step's products need their whole size in it, which can give a false lack of growth. Growth can be very sensitive to those sizes: making one residue 7% smaller cut one cycle's a hundredfold, and giving fragments that differ only in H their own sizes, in place of one, moved some onsets by over 200 K, in several functionals alike. Growth counts as the film's where it's near its composition, the precursor doesn't go on depositing with its residues, and no one foreign solid stays favoured, with over one atom a nm² of its foreign elements on the face, through all the doses (in unlimited growth, the precursor's) of the last cycle, or of most of the last ones where they swing. One usually is after some dose, so a real film may be impure. Growth doesn't count as self-limited where a longer dose of the precursor, or of a co-reactant with Al or Zn, was found to raise the deposit steeply, to several layers. All four functionals put every checked deposition from a halide, a carbonyl or RuO4 too far uphill, by about half of its enthalpy's mean size, so a lack of growth, or etching, may be false even where they agree. This model missed our pass mark against published processes (70% of each outcome right, and temperatures within 50 K, better than guessing their median and 75% in order). So did an earlier version, whose cases guided its changes. It ran at its own doses, on flat faces, and is fitted to no case, but wasn't built blind to any. Growth counted, self-limited or not, at any temperature that the paper tried, unless one foreign solid stayed favoured. The figures are rev-vdW-DF2's. Its new cases are too few for a pass. Of 6 processes that grew the metal, it grew it in 3, but all of those are just old cases with one more dose. In 6 that grew an oxide or a nitride, it grew no metal, but nothing else either. For 7 precursors, its temperatures of decomposition were a mean 219 K from the published ones (42% of the absolute temperature; +162 K with its sign), or 120 K (23%; +40 K) if their carbon can become graphite, against 85 K for guessing their median. Many of the published ones are only upper bounds, and one is disputed. On the old cases, which are no test of the changes, it grew the metal in 19 of the 24 that did (RPBE in 4, and rev-vdW-DF2 in 2 if every adsorbate crowds every other), and wrongly in 3 of the 11 that didn't. It was off by 78 K (16%; +58 K) in 18 lowest reported temperatures of growth, against 47 K for guessing, and by 267 K (50%; +255 K) in 8 of decomposition, or 126 K (24%; +37 K) with graphite, against 86 K. Temperatures outside 50 to 650 °C count as those ends, and without graphite 9 of the 15 precursors didn't decompose below 650 °C. Most of the processes that grew the metal burn the ligands of Ru, Rh or Ir, and none confirms the model's growth from a chloride, or of a silicide or an aluminide. The model also missed our pass mark on published processes for Co, Cu, Ni, Pt, W and four nitrides, with no silicide or aluminide among them. They were listed beforehand, but the model was then changed after runs on closely related cycles, and a few weren't calculated. In rev-vdW-DF2 it grew the metal in 13 of 15 that did (7 if every adsorbate crowds every other, and 4 in RPBE), though two of those were only a Cu precursor's own decomposition. The count stayed at 13 until more of nitrogen's steps were added, which made it 14, but that came after these results had been seen, so the gain is no test. It grew the metal in just 2 of 12 more that had been set aside as poorer tests. It grew a conducting nitride in 2 of 10 that did, and only from 450 °C. Of 28 that gave an oxide, another nitride or nothing, it wrongly grew the conductor in 11 (4 with that crowding), and nothing in 14. With O₂ or O₃ as the only co-reactant, all 12 processes of Co, Cu, Ni and W really gave oxides, but it gave the metal in 7. It was off by a mean 122 K (23% of the absolute temperature; +89 K with its sign) in 11 lowest reported temperatures of growth, most of all on the nitrides, against 79 K for guessing their median. In 11 temperatures of decomposition, many only bounds and none on Cu or Ni, it was off by 264 K (51%; +264 K), or 135 K (26%; +84 K) with graphite, against 66 K. Those figures count as 650 °C the 2 that didn't grow below that, and the 7 that didn't decompose (1 with graphite)."], "members": [{"member": "Rh(100)", "note": "None up to 923 K in RPBE. With shared crowding, 773 K. The cycles already deposit from 323 K in RPBE (solid C), and only the favouring of that solid keeps this from counting. How much of it would form wasn't calculated. At 250 °C rev-vdW-DF2 favours solid C after Rh(CH2CHCH2)(CO)2, by 0.94 eV an atom. The model keeps such atoms on top, for another dose to remove, so a real film may be less pure, or that solid. The precursor's carbon has no sink in the model's main runs, so any that stays shuts the face, and limits the growth by assumption. A lack of deposition by the precursor alone, or a window's upper end, is therefore no sign that it's stable. In the other limit, if its carbon can also become graphite with no barrier, which may be too easy, the precursor alone first goes on depositing at 175 °C in rev-vdW-DF2. Only bare C atoms and chains become graphite, so any other fragments can jam the face, and delay that by over 100 K. Near or below the simulated amounts of C*, DFT's layers rebuild the face or react, so their saturation is unsure, and a real face may go on reacting.", "rev-vdW-DF2": 373.0, "r²SCAN+rVV10": 398.0, "optB88-vdW": 348.0}, {"member": "Rh(111)", "note": "The cycles already deposit from 348 K in RPBE (solid C), and only the favouring of that solid keeps this from counting. How much of it would form wasn't calculated. At 200 °C rev-vdW-DF2 favours solid C after Rh(CH2CHCH2)(CO)2, by 1.19 eV an atom. The model keeps such atoms on top, for another dose to remove, so a real film may be less pure, or that solid. The precursor's carbon has no sink in the model's main runs, so any that stays shuts the face, and limits the growth by assumption. A lack of deposition by the precursor alone, or a window's upper end, is therefore no sign that it's stable. In the other limit, if its carbon can also become graphite with no barrier, which may be too easy, the precursor alone first goes on depositing at 200 °C in rev-vdW-DF2. Only bare C atoms and chains become graphite, so any other fragments can jam the face, and delay that by over 100 K.", "rev-vdW-DF2": 373.0, "r²SCAN+rVV10": 398.0, "optB88-vdW": 348.0, "RPBE": 423.0}, {"member": "Rh(211)", "note": "Perhaps lower in rev-vdW-DF2, r²SCAN+rVV10, optB88-vdW and RPBE. At 250 °C rev-vdW-DF2 favours solid C after Rh(CH2CHCH2)(CO)2, by 1.11 eV an atom. The model keeps such atoms on top, for another dose to remove, so a real film may be less pure, or that solid. In the model all sites are alike, and each fragment and top has the best place that was found, so on this face every site can act as the step's edge, and the terraces have no paths of their own. As the precursor lands, a ligand already lets go of much of its hold on the metal, so its binding includes that, and its first barriers aren't those of the whole molecule. Whether a search finds such a form is partly chance, and can make similar precursors' binding differ by over 2 eV. The precursor's carbon has no sink in the model's main runs, so any that stays shuts the face, and limits the growth by assumption. A lack of deposition by the precursor alone, or a window's upper end, is therefore no sign that it's stable. In the other limit, if its carbon can also become graphite with no barrier, which may be too easy, the precursor alone first goes on depositing at 200 °C in rev-vdW-DF2. Only bare C atoms and chains become graphite, so any other fragments can jam the face, and delay that by over 100 K.", "rev-vdW-DF2": 323.0, "r²SCAN+rVV10": 323.0, "optB88-vdW": 323.0, "RPBE": 323.0}], "agreement": {"margin": 25.0, "all methods but RPBE": {"on_each_member's_sign": {"agree": 3, "disagree": 0}, "on_each_pair's_order": {"agree": 0, "disagree": 0, "too_close_to_tell": 3}}, "all methods": {"on_each_member's_sign": {"agree": 3, "disagree": 0}, "on_each_pair's_order": {"agree": 0, "disagree": 0, "too_close_to_tell": 3}}, "r²SCAN+rVV10 against rev-vdW-DF2": {"on_each_member's_sign": {"agree": 3, "disagree": 0}, "on_each_pair's_order": {"agree": 2, "disagree": 0, "too_close_to_tell": 1}, "mean_difference": 16.7, "mean_absolute_difference_as_percent_of_the_mean_size": 4.7, "mean_absolute_difference_in_changes_between_members_as_percent_of_their_mean_size": 50.0}, "optB88-vdW against rev-vdW-DF2": {"on_each_member's_sign": {"agree": 3, "disagree": 0}, "on_each_pair's_order": {"agree": 0, "disagree": 0, "too_close_to_tell": 3}, "mean_difference": -16.7, "mean_absolute_difference_as_percent_of_the_mean_size": 4.7, "mean_absolute_difference_in_changes_between_members_as_percent_of_their_mean_size": 50.0}, "RPBE against rev-vdW-DF2": {"on_each_member's_sign": {"agree": 2, "disagree": 0}, "on_each_pair's_order": {"agree": 1, "disagree": 0}, "mean_difference": 25.0, "mean_absolute_difference_as_percent_of_the_mean_size": 7.2, "mean_absolute_difference_in_changes_between_members_as_percent_of_their_mean_size": 100.0}}}, {"quantity": "the lowest temperature at which the precursor by itself goes on depositing its metal, or a carbide, nitride, oxide or phosphide of it, in K", "methods_and_checks": ["Our own mean-field simulations of thermal ALD on one face of the film, every 25 °C from 50 to 650 °C, with rate constants from plane-wave DFT: rev-vdW-DF2's structures and vibrations, and each functional's single points. Doses are 10 Pa of the precursor for 2 s and 100 Pa of each co-reactant for 10 s. optB88-vdW is close kin to rev-vdW-DF2, and RPBE has no dispersion, which can give a molecule a false barrier to landing. The model has only the film's own surface and buries free carbon only where a quantity says so, so it can miss the decomposition that ends a real window. It assumes that by-products never return, so that an uphill cycle can run, that a dose of Si or B limits itself, and that just one layer of a compound film can react in a cycle, and mixes freely. It also assumes that H and a co-reactant's own species don't crowd the precursor's, though in DFT's layers they do. Many windows rest on that, so a note gives rev-vdW-DF2's value with shared crowding where it differs. Each cycle has its own list of steps, whose choice can change a carbon-bearing precursor's growth hundreds of times, and decide whether there is any. A full layer can jam, since a step's products need their whole size in it, which can give a false lack of growth. Growth can be very sensitive to those sizes: making one residue 7% smaller cut one cycle's a hundredfold, and giving fragments that differ only in H their own sizes, in place of one, moved some onsets by over 200 K, in several functionals alike. Growth counts as the film's where it's near its composition, the precursor doesn't go on depositing with its residues, and no one foreign solid stays favoured, with over one atom a nm² of its foreign elements on the face, through all the doses (in unlimited growth, the precursor's) of the last cycle, or of most of the last ones where they swing. One usually is after some dose, so a real film may be impure. Growth doesn't count as self-limited where a longer dose of the precursor, or of a co-reactant with Al or Zn, was found to raise the deposit steeply, to several layers. All four functionals put every checked deposition from a halide, a carbonyl or RuO4 too far uphill, by about half of its enthalpy's mean size, so a lack of growth, or etching, may be false even where they agree. This model missed our pass mark against published processes (70% of each outcome right, and temperatures within 50 K, better than guessing their median and 75% in order). So did an earlier version, whose cases guided its changes. It ran at its own doses, on flat faces, and is fitted to no case, but wasn't built blind to any. Growth counted, self-limited or not, at any temperature that the paper tried, unless one foreign solid stayed favoured. The figures are rev-vdW-DF2's. Its new cases are too few for a pass. Of 6 processes that grew the metal, it grew it in 3, but all of those are just old cases with one more dose. In 6 that grew an oxide or a nitride, it grew no metal, but nothing else either. For 7 precursors, its temperatures of decomposition were a mean 219 K from the published ones (42% of the absolute temperature; +162 K with its sign), or 120 K (23%; +40 K) if their carbon can become graphite, against 85 K for guessing their median. Many of the published ones are only upper bounds, and one is disputed. On the old cases, which are no test of the changes, it grew the metal in 19 of the 24 that did (RPBE in 4, and rev-vdW-DF2 in 2 if every adsorbate crowds every other), and wrongly in 3 of the 11 that didn't. It was off by 78 K (16%; +58 K) in 18 lowest reported temperatures of growth, against 47 K for guessing, and by 267 K (50%; +255 K) in 8 of decomposition, or 126 K (24%; +37 K) with graphite, against 86 K. Temperatures outside 50 to 650 °C count as those ends, and without graphite 9 of the 15 precursors didn't decompose below 650 °C. Most of the processes that grew the metal burn the ligands of Ru, Rh or Ir, and none confirms the model's growth from a chloride, or of a silicide or an aluminide. The model also missed our pass mark on published processes for Co, Cu, Ni, Pt, W and four nitrides, with no silicide or aluminide among them. They were listed beforehand, but the model was then changed after runs on closely related cycles, and a few weren't calculated. In rev-vdW-DF2 it grew the metal in 13 of 15 that did (7 if every adsorbate crowds every other, and 4 in RPBE), though two of those were only a Cu precursor's own decomposition. The count stayed at 13 until more of nitrogen's steps were added, which made it 14, but that came after these results had been seen, so the gain is no test. It grew the metal in just 2 of 12 more that had been set aside as poorer tests. It grew a conducting nitride in 2 of 10 that did, and only from 450 °C. Of 28 that gave an oxide, another nitride or nothing, it wrongly grew the conductor in 11 (4 with that crowding), and nothing in 14. With O₂ or O₃ as the only co-reactant, all 12 processes of Co, Cu, Ni and W really gave oxides, but it gave the metal in 7. It was off by a mean 122 K (23% of the absolute temperature; +89 K with its sign) in 11 lowest reported temperatures of growth, most of all on the nitrides, against 79 K for guessing their median. In 11 temperatures of decomposition, many only bounds and none on Cu or Ni, it was off by 264 K (51%; +264 K), or 135 K (26%; +84 K) with graphite, against 66 K. Those figures count as 650 °C the 2 that didn't grow below that, and the 7 that didn't decompose (1 with graphite)."], "members": [{"member": "Rh(100)", "note": "No temperature can be given in rev-vdW-DF2, r²SCAN+rVV10, optB88-vdW and RPBE. The precursor's carbon has no sink in the model's main runs, so any that stays shuts the face, and limits the growth by assumption. A lack of deposition by the precursor alone, or a window's upper end, is therefore no sign that it's stable. In the other limit, if its carbon can also become graphite with no barrier, which may be too easy, the precursor alone first goes on depositing at 175 °C in rev-vdW-DF2. Only bare C atoms and chains become graphite, so any other fragments can jam the face, and delay that by over 100 K. Near or below the simulated amounts of C*, DFT's layers rebuild the face or react, so their saturation is unsure, and a real face may go on reacting."}, {"member": "Rh(111)", "note": "With shared crowding, 473 K. The precursor's carbon has no sink in the model's main runs, so any that stays shuts the face, and limits the growth by assumption. A lack of deposition by the precursor alone, or a window's upper end, is therefore no sign that it's stable. In the other limit, if its carbon can also become graphite with no barrier, which may be too easy, the precursor alone first goes on depositing at 200 °C in rev-vdW-DF2. Only bare C atoms and chains become graphite, so any other fragments can jam the face, and delay that by over 100 K.", "rev-vdW-DF2": 498.0, "r²SCAN+rVV10": 498.0, "optB88-vdW": 473.0, "RPBE": 473.0}, {"member": "Rh(211)", "note": "With shared crowding, 523 K. In the model all sites are alike, and each fragment and top has the best place that was found, so on this face every site can act as the step's edge, and the terraces have no paths of their own. As the precursor lands, a ligand already lets go of much of its hold on the metal, so its binding includes that, and its first barriers aren't those of the whole molecule. Whether a search finds such a form is partly chance, and can make similar precursors' binding differ by over 2 eV. The precursor's carbon has no sink in the model's main runs, so any that stays shuts the face, and limits the growth by assumption. A lack of deposition by the precursor alone, or a window's upper end, is therefore no sign that it's stable. In the other limit, if its carbon can also become graphite with no barrier, which may be too easy, the precursor alone first goes on depositing at 200 °C in rev-vdW-DF2. Only bare C atoms and chains become graphite, so any other fragments can jam the face, and delay that by over 100 K.", "rev-vdW-DF2": 723.0, "r²SCAN+rVV10": 748.0, "optB88-vdW": 548.0, "RPBE": 723.0}], "agreement": {"margin": 25.0, "all methods but RPBE": {"on_each_member's_sign": {"agree": 2, "disagree": 0}, "on_each_pair's_order": {"agree": 1, "disagree": 0}}, "all methods": {"on_each_member's_sign": {"agree": 2, "disagree": 0}, "on_each_pair's_order": {"agree": 1, "disagree": 0}}, "r²SCAN+rVV10 against rev-vdW-DF2": {"on_each_member's_sign": {"agree": 2, "disagree": 0}, "on_each_pair's_order": {"agree": 1, "disagree": 0}, "mean_difference": 12.5, "mean_absolute_difference_as_percent_of_the_mean_size": 2.0, "mean_absolute_difference_in_changes_between_members_as_percent_of_their_mean_size": 11.1}, "optB88-vdW against rev-vdW-DF2": {"on_each_member's_sign": {"agree": 2, "disagree": 0}, "on_each_pair's_order": {"agree": 1, "disagree": 0}, "mean_difference": -100.0, "mean_absolute_difference_as_percent_of_the_mean_size": 16.4, "mean_absolute_difference_in_changes_between_members_as_percent_of_their_mean_size": 66.7}, "RPBE against rev-vdW-DF2": {"on_each_member's_sign": {"agree": 2, "disagree": 0}, "on_each_pair's_order": {"agree": 1, "disagree": 0}, "mean_difference": -12.5, "mean_absolute_difference_as_percent_of_the_mean_size": 2.0, "mean_absolute_difference_in_changes_between_members_as_percent_of_their_mean_size": 11.1}}}, {"quantity": "the lowest temperature at which one dose of the precursor by itself leaves a C atom a nm² in broken ligands, in K", "methods_and_checks": ["Our own mean-field simulations of thermal ALD on one face of the film, every 25 °C from 50 to 650 °C, with rate constants from plane-wave DFT: rev-vdW-DF2's structures and vibrations, and each functional's single points. Doses are 10 Pa of the precursor for 2 s and 100 Pa of each co-reactant for 10 s. optB88-vdW is close kin to rev-vdW-DF2, and RPBE has no dispersion, which can give a molecule a false barrier to landing. The model has only the film's own surface and buries free carbon only where a quantity says so, so it can miss the decomposition that ends a real window. It assumes that by-products never return, so that an uphill cycle can run, that a dose of Si or B limits itself, and that just one layer of a compound film can react in a cycle, and mixes freely. It also assumes that H and a co-reactant's own species don't crowd the precursor's, though in DFT's layers they do. Many windows rest on that, so a note gives rev-vdW-DF2's value with shared crowding where it differs. Each cycle has its own list of steps, whose choice can change a carbon-bearing precursor's growth hundreds of times, and decide whether there is any. A full layer can jam, since a step's products need their whole size in it, which can give a false lack of growth. Growth can be very sensitive to those sizes: making one residue 7% smaller cut one cycle's a hundredfold, and giving fragments that differ only in H their own sizes, in place of one, moved some onsets by over 200 K, in several functionals alike. Growth counts as the film's where it's near its composition, the precursor doesn't go on depositing with its residues, and no one foreign solid stays favoured, with over one atom a nm² of its foreign elements on the face, through all the doses (in unlimited growth, the precursor's) of the last cycle, or of most of the last ones where they swing. One usually is after some dose, so a real film may be impure. Growth doesn't count as self-limited where a longer dose of the precursor, or of a co-reactant with Al or Zn, was found to raise the deposit steeply, to several layers. All four functionals put every checked deposition from a halide, a carbonyl or RuO4 too far uphill, by about half of its enthalpy's mean size, so a lack of growth, or etching, may be false even where they agree. This model missed our pass mark against published processes (70% of each outcome right, and temperatures within 50 K, better than guessing their median and 75% in order). So did an earlier version, whose cases guided its changes. It ran at its own doses, on flat faces, and is fitted to no case, but wasn't built blind to any. Growth counted, self-limited or not, at any temperature that the paper tried, unless one foreign solid stayed favoured. The figures are rev-vdW-DF2's. Its new cases are too few for a pass. Of 6 processes that grew the metal, it grew it in 3, but all of those are just old cases with one more dose. In 6 that grew an oxide or a nitride, it grew no metal, but nothing else either. For 7 precursors, its temperatures of decomposition were a mean 219 K from the published ones (42% of the absolute temperature; +162 K with its sign), or 120 K (23%; +40 K) if their carbon can become graphite, against 85 K for guessing their median. Many of the published ones are only upper bounds, and one is disputed. On the old cases, which are no test of the changes, it grew the metal in 19 of the 24 that did (RPBE in 4, and rev-vdW-DF2 in 2 if every adsorbate crowds every other), and wrongly in 3 of the 11 that didn't. It was off by 78 K (16%; +58 K) in 18 lowest reported temperatures of growth, against 47 K for guessing, and by 267 K (50%; +255 K) in 8 of decomposition, or 126 K (24%; +37 K) with graphite, against 86 K. Temperatures outside 50 to 650 °C count as those ends, and without graphite 9 of the 15 precursors didn't decompose below 650 °C. Most of the processes that grew the metal burn the ligands of Ru, Rh or Ir, and none confirms the model's growth from a chloride, or of a silicide or an aluminide. The model also missed our pass mark on published processes for Co, Cu, Ni, Pt, W and four nitrides, with no silicide or aluminide among them. They were listed beforehand, but the model was then changed after runs on closely related cycles, and a few weren't calculated. In rev-vdW-DF2 it grew the metal in 13 of 15 that did (7 if every adsorbate crowds every other, and 4 in RPBE), though two of those were only a Cu precursor's own decomposition. The count stayed at 13 until more of nitrogen's steps were added, which made it 14, but that came after these results had been seen, so the gain is no test. It grew the metal in just 2 of 12 more that had been set aside as poorer tests. It grew a conducting nitride in 2 of 10 that did, and only from 450 °C. Of 28 that gave an oxide, another nitride or nothing, it wrongly grew the conductor in 11 (4 with that crowding), and nothing in 14. With O₂ or O₃ as the only co-reactant, all 12 processes of Co, Cu, Ni and W really gave oxides, but it gave the metal in 7. It was off by a mean 122 K (23% of the absolute temperature; +89 K with its sign) in 11 lowest reported temperatures of growth, most of all on the nitrides, against 79 K for guessing their median. In 11 temperatures of decomposition, many only bounds and none on Cu or Ni, it was off by 264 K (51%; +264 K), or 135 K (26%; +84 K) with graphite, against 66 K. Those figures count as 650 °C the 2 that didn't grow below that, and the 7 that didn't decompose (1 with graphite)."], "members": [{"member": "Rh(100)", "note": "Perhaps lower in rev-vdW-DF2, r²SCAN+rVV10, optB88-vdW and RPBE. The precursor's carbon has no sink in the model's main runs, so any that stays shuts the face, and limits the growth by assumption. A lack of deposition by the precursor alone, or a window's upper end, is therefore no sign that it's stable. In the other limit, if its carbon can also become graphite with no barrier, which may be too easy, the precursor alone first goes on depositing at 175 °C in rev-vdW-DF2. Only bare C atoms and chains become graphite, so any other fragments can jam the face, and delay that by over 100 K. Near or below the simulated amounts of C*, DFT's layers rebuild the face or react, so their saturation is unsure, and a real face may go on reacting.", "rev-vdW-DF2": 323.0, "r²SCAN+rVV10": 323.0, "optB88-vdW": 323.0, "RPBE": 323.0}, {"member": "Rh(111)", "note": "Perhaps lower in rev-vdW-DF2, r²SCAN+rVV10, optB88-vdW and RPBE. The precursor's carbon has no sink in the model's main runs, so any that stays shuts the face, and limits the growth by assumption. A lack of deposition by the precursor alone, or a window's upper end, is therefore no sign that it's stable. In the other limit, if its carbon can also become graphite with no barrier, which may be too easy, the precursor alone first goes on depositing at 200 °C in rev-vdW-DF2. Only bare C atoms and chains become graphite, so any other fragments can jam the face, and delay that by over 100 K.", "rev-vdW-DF2": 323.0, "r²SCAN+rVV10": 323.0, "optB88-vdW": 323.0, "RPBE": 323.0}, {"member": "Rh(211)", "note": "Perhaps lower in rev-vdW-DF2, r²SCAN+rVV10, optB88-vdW and RPBE. In the model all sites are alike, and each fragment and top has the best place that was found, so on this face every site can act as the step's edge, and the terraces have no paths of their own. As the precursor lands, a ligand already lets go of much of its hold on the metal, so its binding includes that, and its first barriers aren't those of the whole molecule. Whether a search finds such a form is partly chance, and can make similar precursors' binding differ by over 2 eV. The precursor's carbon has no sink in the model's main runs, so any that stays shuts the face, and limits the growth by assumption. A lack of deposition by the precursor alone, or a window's upper end, is therefore no sign that it's stable. In the other limit, if its carbon can also become graphite with no barrier, which may be too easy, the precursor alone first goes on depositing at 200 °C in rev-vdW-DF2. Only bare C atoms and chains become graphite, so any other fragments can jam the face, and delay that by over 100 K.", "rev-vdW-DF2": 323.0, "r²SCAN+rVV10": 323.0, "optB88-vdW": 323.0, "RPBE": 323.0}], "agreement": {"margin": 25.0, "all methods but RPBE": {"on_each_member's_sign": {"agree": 3, "disagree": 0}, "on_each_pair's_order": {"agree": 0, "disagree": 0, "too_close_to_tell": 3}}, "all methods": {"on_each_member's_sign": {"agree": 3, "disagree": 0}, "on_each_pair's_order": {"agree": 0, "disagree": 0, "too_close_to_tell": 3}}, "r²SCAN+rVV10 against rev-vdW-DF2": {"on_each_member's_sign": {"agree": 3, "disagree": 0}, "on_each_pair's_order": {"agree": 0, "disagree": 0, "too_close_to_tell": 3}, "mean_difference": 0.0, "mean_absolute_difference_as_percent_of_the_mean_size": 0.0, "mean_absolute_difference_in_changes_between_members_as_percent_of_their_mean_size": null}, "optB88-vdW against rev-vdW-DF2": {"on_each_member's_sign": {"agree": 3, "disagree": 0}, "on_each_pair's_order": {"agree": 0, "disagree": 0, "too_close_to_tell": 3}, "mean_difference": 0.0, "mean_absolute_difference_as_percent_of_the_mean_size": 0.0, "mean_absolute_difference_in_changes_between_members_as_percent_of_their_mean_size": null}, "RPBE against rev-vdW-DF2": {"on_each_member's_sign": {"agree": 3, "disagree": 0}, "on_each_pair's_order": {"agree": 0, "disagree": 0, "too_close_to_tell": 3}, "mean_difference": 0.0, "mean_absolute_difference_as_percent_of_the_mean_size": 0.0, "mean_absolute_difference_in_changes_between_members_as_percent_of_their_mean_size": null}}}, {"quantity": "the lowest temperature at which the precursor by itself goes on depositing if its carbon can also become graphite with no barrier, in K", "methods_and_checks": ["Our own mean-field simulations of thermal ALD on one face of the film, every 25 °C from 50 to 650 °C, with rate constants from plane-wave DFT: rev-vdW-DF2's structures and vibrations, and each functional's single points. Doses are 10 Pa of the precursor for 2 s and 100 Pa of each co-reactant for 10 s. optB88-vdW is close kin to rev-vdW-DF2, and RPBE has no dispersion, which can give a molecule a false barrier to landing. The model has only the film's own surface and buries free carbon only where a quantity says so, so it can miss the decomposition that ends a real window. It assumes that by-products never return, so that an uphill cycle can run, that a dose of Si or B limits itself, and that just one layer of a compound film can react in a cycle, and mixes freely. It also assumes that H and a co-reactant's own species don't crowd the precursor's, though in DFT's layers they do. Many windows rest on that, so a note gives rev-vdW-DF2's value with shared crowding where it differs. Each cycle has its own list of steps, whose choice can change a carbon-bearing precursor's growth hundreds of times, and decide whether there is any. A full layer can jam, since a step's products need their whole size in it, which can give a false lack of growth. Growth can be very sensitive to those sizes: making one residue 7% smaller cut one cycle's a hundredfold, and giving fragments that differ only in H their own sizes, in place of one, moved some onsets by over 200 K, in several functionals alike. Growth counts as the film's where it's near its composition, the precursor doesn't go on depositing with its residues, and no one foreign solid stays favoured, with over one atom a nm² of its foreign elements on the face, through all the doses (in unlimited growth, the precursor's) of the last cycle, or of most of the last ones where they swing. One usually is after some dose, so a real film may be impure. Growth doesn't count as self-limited where a longer dose of the precursor, or of a co-reactant with Al or Zn, was found to raise the deposit steeply, to several layers. All four functionals put every checked deposition from a halide, a carbonyl or RuO4 too far uphill, by about half of its enthalpy's mean size, so a lack of growth, or etching, may be false even where they agree. This model missed our pass mark against published processes (70% of each outcome right, and temperatures within 50 K, better than guessing their median and 75% in order). So did an earlier version, whose cases guided its changes. It ran at its own doses, on flat faces, and is fitted to no case, but wasn't built blind to any. Growth counted, self-limited or not, at any temperature that the paper tried, unless one foreign solid stayed favoured. The figures are rev-vdW-DF2's. Its new cases are too few for a pass. Of 6 processes that grew the metal, it grew it in 3, but all of those are just old cases with one more dose. In 6 that grew an oxide or a nitride, it grew no metal, but nothing else either. For 7 precursors, its temperatures of decomposition were a mean 219 K from the published ones (42% of the absolute temperature; +162 K with its sign), or 120 K (23%; +40 K) if their carbon can become graphite, against 85 K for guessing their median. Many of the published ones are only upper bounds, and one is disputed. On the old cases, which are no test of the changes, it grew the metal in 19 of the 24 that did (RPBE in 4, and rev-vdW-DF2 in 2 if every adsorbate crowds every other), and wrongly in 3 of the 11 that didn't. It was off by 78 K (16%; +58 K) in 18 lowest reported temperatures of growth, against 47 K for guessing, and by 267 K (50%; +255 K) in 8 of decomposition, or 126 K (24%; +37 K) with graphite, against 86 K. Temperatures outside 50 to 650 °C count as those ends, and without graphite 9 of the 15 precursors didn't decompose below 650 °C. Most of the processes that grew the metal burn the ligands of Ru, Rh or Ir, and none confirms the model's growth from a chloride, or of a silicide or an aluminide. The model also missed our pass mark on published processes for Co, Cu, Ni, Pt, W and four nitrides, with no silicide or aluminide among them. They were listed beforehand, but the model was then changed after runs on closely related cycles, and a few weren't calculated. In rev-vdW-DF2 it grew the metal in 13 of 15 that did (7 if every adsorbate crowds every other, and 4 in RPBE), though two of those were only a Cu precursor's own decomposition. The count stayed at 13 until more of nitrogen's steps were added, which made it 14, but that came after these results had been seen, so the gain is no test. It grew the metal in just 2 of 12 more that had been set aside as poorer tests. It grew a conducting nitride in 2 of 10 that did, and only from 450 °C. Of 28 that gave an oxide, another nitride or nothing, it wrongly grew the conductor in 11 (4 with that crowding), and nothing in 14. With O₂ or O₃ as the only co-reactant, all 12 processes of Co, Cu, Ni and W really gave oxides, but it gave the metal in 7. It was off by a mean 122 K (23% of the absolute temperature; +89 K with its sign) in 11 lowest reported temperatures of growth, most of all on the nitrides, against 79 K for guessing their median. In 11 temperatures of decomposition, many only bounds and none on Cu or Ni, it was off by 264 K (51%; +264 K), or 135 K (26%; +84 K) with graphite, against 66 K. Those figures count as 650 °C the 2 that didn't grow below that, and the 7 that didn't decompose (1 with graphite)."], "members": [{"member": "Rh(100)", "note": "With shared crowding, 498 K. The precursor's carbon has no sink in the model's main runs, so any that stays shuts the face, and limits the growth by assumption. A lack of deposition by the precursor alone, or a window's upper end, is therefore no sign that it's stable. In the other limit, if its carbon can also become graphite with no barrier, which may be too easy, the precursor alone first goes on depositing at 175 °C in rev-vdW-DF2. Only bare C atoms and chains become graphite, so any other fragments can jam the face, and delay that by over 100 K. Near or below the simulated amounts of C*, DFT's layers rebuild the face or react, so their saturation is unsure, and a real face may go on reacting.", "rev-vdW-DF2": 448.0, "r²SCAN+rVV10": 448.0, "optB88-vdW": 448.0, "RPBE": 473.0}, {"member": "Rh(111)", "note": "The precursor's carbon has no sink in the model's main runs, so any that stays shuts the face, and limits the growth by assumption. A lack of deposition by the precursor alone, or a window's upper end, is therefore no sign that it's stable. In the other limit, if its carbon can also become graphite with no barrier, which may be too easy, the precursor alone first goes on depositing at 200 °C in rev-vdW-DF2. Only bare C atoms and chains become graphite, so any other fragments can jam the face, and delay that by over 100 K.", "rev-vdW-DF2": 473.0, "r²SCAN+rVV10": 498.0, "optB88-vdW": 448.0, "RPBE": 448.0}, {"member": "Rh(211)", "note": "In the model all sites are alike, and each fragment and top has the best place that was found, so on this face every site can act as the step's edge, and the terraces have no paths of their own. As the precursor lands, a ligand already lets go of much of its hold on the metal, so its binding includes that, and its first barriers aren't those of the whole molecule. Whether a search finds such a form is partly chance, and can make similar precursors' binding differ by over 2 eV. The precursor's carbon has no sink in the model's main runs, so any that stays shuts the face, and limits the growth by assumption. A lack of deposition by the precursor alone, or a window's upper end, is therefore no sign that it's stable. In the other limit, if its carbon can also become graphite with no barrier, which may be too easy, the precursor alone first goes on depositing at 200 °C in rev-vdW-DF2. Only bare C atoms and chains become graphite, so any other fragments can jam the face, and delay that by over 100 K.", "rev-vdW-DF2": 473.0, "r²SCAN+rVV10": 473.0, "optB88-vdW": 498.0, "RPBE": 448.0}], "agreement": {"margin": 25.0, "all methods but RPBE": {"on_each_member's_sign": {"agree": 3, "disagree": 0}, "on_each_pair's_order": {"agree": 0, "disagree": 0, "too_close_to_tell": 3}}, "all methods": {"on_each_member's_sign": {"agree": 3, "disagree": 0}, "on_each_pair's_order": {"agree": 0, "disagree": 0, "too_close_to_tell": 3}}, "r²SCAN+rVV10 against rev-vdW-DF2": {"on_each_member's_sign": {"agree": 3, "disagree": 0}, "on_each_pair's_order": {"agree": 0, "disagree": 0, "too_close_to_tell": 3}, "mean_difference": 8.33, "mean_absolute_difference_as_percent_of_the_mean_size": 1.8, "mean_absolute_difference_in_changes_between_members_as_percent_of_their_mean_size": null}, "optB88-vdW against rev-vdW-DF2": {"on_each_member's_sign": {"agree": 3, "disagree": 0}, "on_each_pair's_order": {"agree": 0, "disagree": 0, "too_close_to_tell": 3}, "mean_difference": 0.0, "mean_absolute_difference_as_percent_of_the_mean_size": 3.6, "mean_absolute_difference_in_changes_between_members_as_percent_of_their_mean_size": null}, "RPBE against rev-vdW-DF2": {"on_each_member's_sign": {"agree": 3, "disagree": 0}, "on_each_pair's_order": {"agree": 0, "disagree": 0, "too_close_to_tell": 3}, "mean_difference": -8.33, "mean_absolute_difference_as_percent_of_the_mean_size": 5.4, "mean_absolute_difference_in_changes_between_members_as_percent_of_their_mean_size": null}}}, {"quantity": "the width of the film's window of self-limited growth up to 400 °C, in K (25 for each temperature in it)", "methods_and_checks": ["Our own mean-field simulations of thermal ALD on one face of the film, every 25 °C from 50 to 650 °C, with rate constants from plane-wave DFT: rev-vdW-DF2's structures and vibrations, and each functional's single points. Doses are 10 Pa of the precursor for 2 s and 100 Pa of each co-reactant for 10 s. optB88-vdW is close kin to rev-vdW-DF2, and RPBE has no dispersion, which can give a molecule a false barrier to landing. The model has only the film's own surface and buries free carbon only where a quantity says so, so it can miss the decomposition that ends a real window. It assumes that by-products never return, so that an uphill cycle can run, that a dose of Si or B limits itself, and that just one layer of a compound film can react in a cycle, and mixes freely. It also assumes that H and a co-reactant's own species don't crowd the precursor's, though in DFT's layers they do. Many windows rest on that, so a note gives rev-vdW-DF2's value with shared crowding where it differs. Each cycle has its own list of steps, whose choice can change a carbon-bearing precursor's growth hundreds of times, and decide whether there is any. A full layer can jam, since a step's products need their whole size in it, which can give a false lack of growth. Growth can be very sensitive to those sizes: making one residue 7% smaller cut one cycle's a hundredfold, and giving fragments that differ only in H their own sizes, in place of one, moved some onsets by over 200 K, in several functionals alike. Growth counts as the film's where it's near its composition, the precursor doesn't go on depositing with its residues, and no one foreign solid stays favoured, with over one atom a nm² of its foreign elements on the face, through all the doses (in unlimited growth, the precursor's) of the last cycle, or of most of the last ones where they swing. One usually is after some dose, so a real film may be impure. Growth doesn't count as self-limited where a longer dose of the precursor, or of a co-reactant with Al or Zn, was found to raise the deposit steeply, to several layers. All four functionals put every checked deposition from a halide, a carbonyl or RuO4 too far uphill, by about half of its enthalpy's mean size, so a lack of growth, or etching, may be false even where they agree. This model missed our pass mark against published processes (70% of each outcome right, and temperatures within 50 K, better than guessing their median and 75% in order). So did an earlier version, whose cases guided its changes. It ran at its own doses, on flat faces, and is fitted to no case, but wasn't built blind to any. Growth counted, self-limited or not, at any temperature that the paper tried, unless one foreign solid stayed favoured. The figures are rev-vdW-DF2's. Its new cases are too few for a pass. Of 6 processes that grew the metal, it grew it in 3, but all of those are just old cases with one more dose. In 6 that grew an oxide or a nitride, it grew no metal, but nothing else either. For 7 precursors, its temperatures of decomposition were a mean 219 K from the published ones (42% of the absolute temperature; +162 K with its sign), or 120 K (23%; +40 K) if their carbon can become graphite, against 85 K for guessing their median. Many of the published ones are only upper bounds, and one is disputed. On the old cases, which are no test of the changes, it grew the metal in 19 of the 24 that did (RPBE in 4, and rev-vdW-DF2 in 2 if every adsorbate crowds every other), and wrongly in 3 of the 11 that didn't. It was off by 78 K (16%; +58 K) in 18 lowest reported temperatures of growth, against 47 K for guessing, and by 267 K (50%; +255 K) in 8 of decomposition, or 126 K (24%; +37 K) with graphite, against 86 K. Temperatures outside 50 to 650 °C count as those ends, and without graphite 9 of the 15 precursors didn't decompose below 650 °C. Most of the processes that grew the metal burn the ligands of Ru, Rh or Ir, and none confirms the model's growth from a chloride, or of a silicide or an aluminide. The model also missed our pass mark on published processes for Co, Cu, Ni, Pt, W and four nitrides, with no silicide or aluminide among them. They were listed beforehand, but the model was then changed after runs on closely related cycles, and a few weren't calculated. In rev-vdW-DF2 it grew the metal in 13 of 15 that did (7 if every adsorbate crowds every other, and 4 in RPBE), though two of those were only a Cu precursor's own decomposition. The count stayed at 13 until more of nitrogen's steps were added, which made it 14, but that came after these results had been seen, so the gain is no test. It grew the metal in just 2 of 12 more that had been set aside as poorer tests. It grew a conducting nitride in 2 of 10 that did, and only from 450 °C. Of 28 that gave an oxide, another nitride or nothing, it wrongly grew the conductor in 11 (4 with that crowding), and nothing in 14. With O₂ or O₃ as the only co-reactant, all 12 processes of Co, Cu, Ni and W really gave oxides, but it gave the metal in 7. It was off by a mean 122 K (23% of the absolute temperature; +89 K with its sign) in 11 lowest reported temperatures of growth, most of all on the nitrides, against 79 K for guessing their median. In 11 temperatures of decomposition, many only bounds and none on Cu or Ni, it was off by 264 K (51%; +264 K), or 135 K (26%; +84 K) with graphite, against 66 K. Those figures count as 650 °C the 2 that didn't grow below that, and the 7 that didn't decompose (1 with graphite)."], "members": [{"member": "Rh(100)", "note": "With shared crowding, 0 K. The precursor's own deposition leaves 100 K of rev-vdW-DF2's window if its carbon can also become graphite with no barrier. At 250 °C rev-vdW-DF2 favours solid C after Rh(CH2CHCH2)(CO)2, by 0.94 eV an atom. The model keeps such atoms on top, for another dose to remove, so a real film may be less pure, or that solid. The precursor's carbon has no sink in the model's main runs, so any that stays shuts the face, and limits the growth by assumption. A lack of deposition by the precursor alone, or a window's upper end, is therefore no sign that it's stable. In the other limit, if its carbon can also become graphite with no barrier, which may be too easy, the precursor alone first goes on depositing at 175 °C in rev-vdW-DF2. Only bare C atoms and chains become graphite, so any other fragments can jam the face, and delay that by over 100 K. Near or below the simulated amounts of C*, DFT's layers rebuild the face or react, so their saturation is unsure, and a real face may go on reacting.", "rev-vdW-DF2": 325.0, "r²SCAN+rVV10": 300.0, "optB88-vdW": 25.0, "RPBE": 0.0}, {"member": "Rh(111)", "note": "The precursor's own deposition leaves 75 K of rev-vdW-DF2's window if its carbon can also become graphite with no barrier. At 200 °C rev-vdW-DF2 favours solid C after Rh(CH2CHCH2)(CO)2, by 1.19 eV an atom. The model keeps such atoms on top, for another dose to remove, so a real film may be less pure, or that solid. The precursor's carbon has no sink in the model's main runs, so any that stays shuts the face, and limits the growth by assumption. A lack of deposition by the precursor alone, or a window's upper end, is therefore no sign that it's stable. In the other limit, if its carbon can also become graphite with no barrier, which may be too easy, the precursor alone first goes on depositing at 200 °C in rev-vdW-DF2. Only bare C atoms and chains become graphite, so any other fragments can jam the face, and delay that by over 100 K.", "RPBE": 25.0}, {"member": "Rh(211)", "note": "With shared crowding, 175 K. At 250 °C rev-vdW-DF2 favours solid C after Rh(CH2CHCH2)(CO)2, by 1.11 eV an atom. The model keeps such atoms on top, for another dose to remove, so a real film may be less pure, or that solid. In the model all sites are alike, and each fragment and top has the best place that was found, so on this face every site can act as the step's edge, and the terraces have no paths of their own. As the precursor lands, a ligand already lets go of much of its hold on the metal, so its binding includes that, and its first barriers aren't those of the whole molecule. Whether a search finds such a form is partly chance, and can make similar precursors' binding differ by over 2 eV. The precursor's carbon has no sink in the model's main runs, so any that stays shuts the face, and limits the growth by assumption. A lack of deposition by the precursor alone, or a window's upper end, is therefore no sign that it's stable. In the other limit, if its carbon can also become graphite with no barrier, which may be too easy, the precursor alone first goes on depositing at 200 °C in rev-vdW-DF2. Only bare C atoms and chains become graphite, so any other fragments can jam the face, and delay that by over 100 K.", "rev-vdW-DF2": 350.0, "r²SCAN+rVV10": 375.0, "optB88-vdW": 275.0, "RPBE": 275.0}]}]}